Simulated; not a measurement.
{"series": "Selective deposition: each precursor on a layer of aniline on amorphous Ta₂O₅ with 4.7 OH per nm²", "what_changes": "the precursor", "about": "These values are gathered from the members' own records, and the series may have further members that aren't given here. A pair of members is compared in the methods that have both. The methods disagree on it if two put it in opposite orders, each by more than any stated margin, and it's otherwise too close to tell if one is within that margin. Signs are counted likewise. A percentage is null where the mean size is within the margin. Agreement between methods doesn't show that they're right.", "quantities": [{"quantity": "the whole precursor's adsorption energy on the full layer, in eV", "methods_and_checks": ["Plane-wave PAW DFT on slabs in the DFT code. Learned potentials proposed the structures, r²SCAN+rVV10 converged them, and any other method is a single point on those. Energies have no zero-point terms. Each member has the fastest of its searched reactions, by transition-state theory at 250 °C and 10 Pa, so the sort can change along the series. A product can fall back until its by-product leaves, or until a further step uses it up, which is assumed to take a second. An H atom that splits off an arriving molecule on a metal is assumed not to return. The layer is one packing in a small periodic cell, on an ideal slab, and a missing molecule repeats in every cell. A real layer has a range of gaps, and boundaries and dirt, and can spread aside to make room. A co-reactant can also change it, as by hydrolysing a silane's remaining ligands. So these numbers don't say whether a real film grows. No barrier in a layer has been checked against a measurement. Forty cases on layers were searched again, from another seed and with twice the effort. In r²SCAN+rVV10, 76 bound states moved by 0.06 eV on average (5% of the binding), and three were lower by 0.2 to 0.9 eV. 126 reactions' tops moved by 0.15 eV (13% of their mean distance from the gas's level): 12 were lower by 0.2 to 1.3 eV, and 14 higher by 0.2 to 1.0. So the fastest rate at 250 °C moved over a hundredfold on 17 of 75 faces. Both searches share their potentials and their rules for sites, and can miss the same path. These are calculated steps on ideal slabs, and no forecast of whether or where a film grows, even where the methods agree. A rule that we built on such steps called 22 of 50 published cases of selective deposition rightly (44%), where always saying “no selectivity” gets 25."], "members": [{"member": "Hf(NMe₂)₄ [tetrakis(dimethylamido)hafnium]", "r²SCAN+rVV10": -0.75, "rev-vdW-DF2": -0.66, "optB88-vdW": -1.0, "HSE06-D3(BJ)": -0.82, "ωB97M-V": -0.87}, {"member": "HfCl₄ [hafnium tetrachloride]", "r²SCAN+rVV10": -0.62, "rev-vdW-DF2": -0.51, "optB88-vdW": -0.7, "HSE06-D3(BJ)": -0.73, "ωB97M-V": -0.67}, {"member": "MoCl₅ [molybdenum pentachloride]", "note": "It's held by a transfer of charge, with no bond, and so this depends on its coverage.", "r²SCAN+rVV10": -0.93, "rev-vdW-DF2": -0.69, "optB88-vdW": -0.96, "HSE06-D3(BJ)": -1.01}, {"member": "MoO₂Cl₂ [dichlorodioxomolybdenum]", "r²SCAN+rVV10": -0.54, "rev-vdW-DF2": -0.44, "optB88-vdW": -0.61, "HSE06-D3(BJ)": -0.67}, {"member": "Ru(tmm)(CO)₃ [tricarbonyl(trimethylenemethane)ruthenium]", "r²SCAN+rVV10": -0.57, "rev-vdW-DF2": -0.46, "optB88-vdW": -0.74, "HSE06-D3(BJ)": -0.56, "ωB97M-V": -0.63}]}, {"quantity": "the energy of the fastest reaction's top on the full layer, from the reactants, in eV"}, {"quantity": "the whole precursor's adsorption energy on the layer with one molecule missing, in eV", "methods_and_checks": ["Plane-wave PAW DFT on slabs in the DFT code. Learned potentials proposed the structures, r²SCAN+rVV10 converged them, and any other method is a single point on those. Energies have no zero-point terms. Each member has the fastest of its searched reactions, by transition-state theory at 250 °C and 10 Pa, so the sort can change along the series. A product can fall back until its by-product leaves, or until a further step uses it up, which is assumed to take a second. An H atom that splits off an arriving molecule on a metal is assumed not to return. The layer is one packing in a small periodic cell, on an ideal slab, and a missing molecule repeats in every cell. A real layer has a range of gaps, and boundaries and dirt, and can spread aside to make room. A co-reactant can also change it, as by hydrolysing a silane's remaining ligands. So these numbers don't say whether a real film grows. No barrier in a layer has been checked against a measurement. Forty cases on layers were searched again, from another seed and with twice the effort. In r²SCAN+rVV10, 76 bound states moved by 0.06 eV on average (5% of the binding), and three were lower by 0.2 to 0.9 eV. 126 reactions' tops moved by 0.15 eV (13% of their mean distance from the gas's level): 12 were lower by 0.2 to 1.3 eV, and 14 higher by 0.2 to 1.0. So the fastest rate at 250 °C moved over a hundredfold on 17 of 75 faces. Both searches share their potentials and their rules for sites, and can miss the same path. These are calculated steps on ideal slabs, and no forecast of whether or where a film grows, even where the methods agree. A rule that we built on such steps called 22 of 50 published cases of selective deposition rightly (44%), where always saying “no selectivity” gets 25."], "members": [{"member": "Hf(NMe₂)₄ [tetrakis(dimethylamido)hafnium]", "r²SCAN+rVV10": -0.79, "rev-vdW-DF2": -0.67, "optB88-vdW": -1.0, "HSE06-D3(BJ)": -0.82, "ωB97M-V": -0.88}, {"member": "HfCl₄ [hafnium tetrachloride]", "r²SCAN+rVV10": -1.14, "rev-vdW-DF2": -0.85, "optB88-vdW": -1.13, "HSE06-D3(BJ)": -1.25, "ωB97M-V": -1.31}, {"member": "MoCl₅ [molybdenum pentachloride]", "note": "It's held by a transfer of charge, with no bond, and so this depends on its coverage.", "r²SCAN+rVV10": -1.09, "rev-vdW-DF2": -0.83, "optB88-vdW": -1.1, "HSE06-D3(BJ)": -1.3}, {"member": "MoO₂Cl₂ [dichlorodioxomolybdenum]", "r²SCAN+rVV10": -0.65, "rev-vdW-DF2": -0.47, "optB88-vdW": -0.7, "HSE06-D3(BJ)": -0.76}, {"member": "Ru(tmm)(CO)₃ [tricarbonyl(trimethylenemethane)ruthenium]", "r²SCAN+rVV10": -0.63, "rev-vdW-DF2": -0.5, "optB88-vdW": -0.77, "HSE06-D3(BJ)": -0.65, "ωB97M-V": -0.72}]}, {"quantity": "the energy of the fastest reaction's top on the layer with one molecule missing, from the reactants, in eV"}]}